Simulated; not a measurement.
{"formula": "Ag2ZnGeSe4", "space_group": "I-4", "property": "Raman spectrum", "method": {"name": "harmonic modes at Γ, from force constants, Born charges and Raman tensors by perturbation theory in r²SCAN, with Placzek's formula for a powder's areas at 532 nm and 300 K, off resonance", "program": "The DFT code, with our own scripts for the modes, their symmetries and their areas", "known_error": "In our tests on 40 insulators, half of 110 measured Raman lines were met within 1.4%, and nine in ten within 7%."}, "notes": ["Strongest means of largest area. Widths aren't calculated, and a narrow line may stand taller.", "Only a few kinds of bond are examined in naming a mode's motion, so it may also stretch others.", "The remaining notes are on the crystal's structure and ground state.", "r²SCAN puts Cu's and Ag's filled d levels too high, so such a compound's gap is typically 0.6 to 1.1 eV too narrow, and can close."], "caution": "Some of these results are doubtful; see the notes after them.", "structure": {"cell": {"a": 6.005, "c": 11.012}, "sites": [["Ag", "2a", 0, 0, 0], ["Ag", "2c", 0, 0.5, 0.25], ["Zn", "2b", 0, 0, 0.5], ["Ge", "2d", 0, 0.5, 0.75], ["Se", "8g", 0.2171, 0.2576, 0.6261]], "relaxed_in": "r²SCAN", "starting_structure": "a guess, made by putting other elements into another crystal's structure, and relaxing or resizing it with learned potentials"}, "values": {"lines_allowed_by_symmetry": 15, "strongest_line_cm-1": null, "strongest_line_percent_of_area": null, "strongest_line_efficiency_1e-9_per_cm_per_sr": null, "total_efficiency_1e-9_per_cm_per_sr": null, "lines": [{"frequency_cm-1": 21, "symmetry": "E", "area_percent_of_strongest": null, "kinetic_energy_and_motion": "Ag 64%, Se 31%"}, {"frequency_cm-1": 50, "symmetry": "B", "area_percent_of_strongest": null, "kinetic_energy_and_motion": "Ag 61%, Zn 21%, Se 18%"}, {"frequency_cm-1": 57, "symmetry": "B", "area_percent_of_strongest": null, "kinetic_energy_and_motion": "Ag 70%"}, {"frequency_cm-1": 79, "symmetry": "E", "area_percent_of_strongest": null, "kinetic_energy_and_motion": "Ag 35%, Se 28%, Zn 22%"}, {"frequency_cm-1": 123, "symmetry": "E", "area_percent_of_strongest": null, "kinetic_energy_and_motion": "Ag 40%, Se 33%, Zn 18%"}, {"frequency_cm-1": 140, "symmetry": "B", "area_percent_of_strongest": null, "kinetic_energy_and_motion": "Se 46%, Zn 31%, Ag 22%"}, {"frequency_cm-1": 151, "symmetry": "A", "area_percent_of_strongest": null, "kinetic_energy_and_motion": "Se 100%"}, {"frequency_cm-1": 152, "symmetry": "B", "area_percent_of_strongest": null, "kinetic_energy_and_motion": "Se 70%"}, {"frequency_cm-1": 155, "symmetry": "E", "area_percent_of_strongest": null, "kinetic_energy_and_motion": "Se 68%, Ag 29%"}, {"frequency_cm-1": 166, "symmetry": "A", "area_percent_of_strongest": null, "kinetic_energy_and_motion": "Se 100%"}, {"frequency_cm-1": 202, "symmetry": "A", "area_percent_of_strongest": null, "kinetic_energy_and_motion": "Se 100%"}, {"frequency_cm-1": 206, "symmetry": "E", "area_percent_of_strongest": null, "kinetic_energy_and_motion": "Se 52%, Zn 45%; stretches Zn–Se"}, {"frequency_cm-1": 209, "symmetry": "B", "area_percent_of_strongest": null, "kinetic_energy_and_motion": "Se 66%, Zn 33%; stretches Zn–Se"}, {"frequency_cm-1": 258, "symmetry": "B", "area_percent_of_strongest": null, "kinetic_energy_and_motion": "Ge 60%, Se 40%; stretches Ge–Se"}, {"frequency_cm-1": 260, "symmetry": "E", "area_percent_of_strongest": null, "kinetic_energy_and_motion": "Ge 59%, Se 40%; stretches Ge–Se"}], "optical_modes_by_where_symmetry_allows_them": {"Raman": "3A", "Raman and infrared": "6B + 6E"}, "mean_electronic_permittivity": 8.37}, "ground_state": {"method": "r²SCAN", "program": "dft", "energy_above_hull_meV_per_atom": 0, "magnetic_order": "none"}, "notes_on_the_results": {"notes": ["In r²SCAN the least direct gap is only 0.68 eV, under our limit of 0.7 eV, below which a response of third order depends strongly on the gap, and may not be converged. So the lines' areas are unsettled, and nothing that rests on them counts as a value.", "Its lines under 50 cm⁻¹ aren't counted among the strongest, in the shares or in the efficiencies. They lie close to the laser's own line, and their areas go nearly as the inverse square of an unsure frequency. As calculated, and in percent of the strongest line above 50 cm⁻¹, the area is 2 at 21 cm⁻¹.", "By the unsettled areas, the line of largest area above 50 cm⁻¹, at 202 cm⁻¹ and of symmetry A, has an efficiency of 18274 × 10⁻⁹ per cm and steradian, and 51% of the area of all the transverse lines above 50 cm⁻¹. Together, they have 36170 × 10⁻⁹ per cm and steradian.", "In the vibration at 202 cm⁻¹, with the largest move of an atom taken as 0.1 Å, the first-order changes of length include +0.10 Å for Ge–Se (2.38 Å long), −0.06 Å for Zn–Se (2.45 Å long) and −0.02 Å for Ag–Se (2.63 to 2.67 Å long).", "For the three strongest lines above 50 cm⁻¹ by the unsettled areas, the sites with at least 15% of the kinetic energy are: Se (100%) in the A line at 202 cm⁻¹; Se (100%) in the A line at 166 cm⁻¹; Se (68%) and Ag1 (22%) in the E line at 155 cm⁻¹. An element's sites are numbered in the structure's order.", "With a least direct gap of only 0.68 eV in r²SCAN, the Raman strengths are rough, and in our test a gap of 1.2 eV gave ZnO the wrong strongest line. They grow fast as a gap narrows, so any error in the gap shows in them, and a laser of 2.33 eV that is near the real gap, or above it, gives other strengths, by resonance.", "Polar modes are given at their transverse frequencies, with only the Raman area that is scattered within about 15 cm⁻¹ of those. Their longitudinal and oblique waves scatter at other frequencies, up to 273 cm⁻¹, and are left out of the lines, the total and the shares.", "A separate calculation of its harmonic spectrum, by frozen waves, found no imaginary mode at its own wavevectors."]}, "run_times": {"this_property": ["r²SCAN DFPT Γ-point phonons, permittivity and Born charges with their ground state (8 atoms, 200 k-points, further k-points of its own for the field's response): 1.9 min on 16 vCPUs (AMD EPYC).", "r²SCAN DFPT Raman tensors and χ⁽²⁾ with their ground state (8 atoms, 4×4×4 k-mesh, 7×7×7 k-mesh for the density and further k-points of its own for the field's response): 24 min on 16 vCPUs (AMD EPYC).", "Together these used 6.8 vCPU-hours."]}}